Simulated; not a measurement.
{"material": "amorphous Ge₂₁Se₇₉", "family": "chalcogenide glasses", "design": {"Ge": 21, "As": 0, "Sb": 0, "Si": 0, "Ga": 0, "chalcogens": {"Se": 100}}, "nominal_atomic_percent": {"Ge": 21, "Se": 79.0}, "method": "One small cell of this glass, which a learned potential quenched from the melt. r²SCAN-D3 in the DFT code relaxed the atoms without spin, in a cell whose volume the potential had set, and HSE06 was run on the result. A gap lies between a cell's highest filled and lowest empty levels at Γ. The gap without tail states leaves about four orbitals per hundred atoms out of each band. The formation energy is from the elements' crystals, with no correction. The quench is many orders of magnitude faster than any real melt's, and the glass has no hydrogen or pores, so a deposited film may be denser or lighter. This composition may crystallise or unmix when it is really melted. In tests r²SCAN-D3 lowered the potential's resting cells by 20 to 75 meV/atom, so the potential's structures are approximate.", "check_against_measurements": "None of these values has been checked against measurements.", "atoms_in_the_cell": {"Ge": 17, "Se": 64}, "shows_crystalline_order": false, "formation_energy_ev_per_atom": -0.09, "r2scan_gap_ev": 1.207, "r2scan_gap_without_tail_states_ev": 1.703, "hse06_gap_ev": 1.754, "hse06_gap_without_tail_states_ev": 2.298, "relaxation": {"converged": true, "steps": 20, "energy_change_ev": -2.717, "largest_force_left_ev_per_angstrom": 0.041}, "structure_from_the_learned_potential": {"cubic_cell_side_angstrom": 13.831, "positions_angstrom": {"Ge": [[6.638, 4.353, 0.274], [7.684, 2.304, 2.309], [11.879, 11.446, 3.122], [11.524, 5.684, 7.737], [1.643, 2.074, 0.77], [7.792, 4.028, 10.831], [3.9, 13.307, 9.319], [2.989, 10.014, 8.291], [5.716, 8.864, 11.211], [10.449, 13.128, 8.986], [4.059, 8.754, 5.035], [8.242, 6.745, 9.384], [10.994, 2.712, 9.633], [0.73, 9.758, 1.004], [12.191, 11.676, 6.192], [13.62, 6.898, 0.234], [3.665, 11.114, 2.551]], "Se": [[9.431, 12.58, 11.092], [6.277, 6.705, 0.35], [12.117, 2.54, 13.7], [3.208, 4.371, 8.636], [11.552, 5.099, 4.182], [9.094, 2.052, 10.899], [12.099, 1.506, 2.013], [1.978, 0.909, 9.18], [11.531, 13.299, 4.614], [6.86, 2.833, 5.744], [7.4, 13.826, 1.731], [7.125, 13.108, 8.063], [1.137, 5.298, 12.882], [5.865, 3.376, 12.085], [6.135, 9.914, 4.937], [10.781, 11.013, 7.971], [2.543, 4.327, 0.689], [3.4, 1.728, 5.929], [12.299, 0.72, 9.386], [0.425, 12.25, 7.213], [9.042, 0.506, 7.481], [3.898, 12.167, 11.391], [0.595, 7.744, 2.291], [2.367, 10.245, 4.336], [3.518, 13.504, 2.755], [2.993, 10.27, 0.442], [0.444, 1.962, 2.837], [3.458, 9.872, 10.733], [8.929, 5.999, 11.537], [2.816, 3.466, 4.44], [9.804, 6.586, 3.695], [5.026, 6.792, 12.154], [8.767, 2.422, 4.427], [10.04, 7.518, 8.03], [8.873, 3.595, 0.696], [10.479, 3.573, 7.473], [3.308, 0.368, 0.527], [12.401, 9.793, 4.74], [8.727, 9.358, 12.861], [3.872, 5.295, 5.541], [9.618, 13.34, 1.16], [4.096, 11.885, 7.412], [9.858, 11.102, 1.909], [13.552, 8.936, 12.846], [5.974, 10.455, 2.662], [4.146, 6.766, 3.718], [10.481, 7.728, 1.747], [11.423, 5.995, 0.432], [13.269, 5.628, 9.358], [6.912, 8.726, 9.195], [9.973, 10.276, 11.088], [5.483, 1.044, 5.093], [6.618, 10.388, 12.79], [5.86, 0.862, 9.251], [0.624, 10.119, 8.213], [0.21, 1.564, 12.779], [3.655, 7.984, 7.26], [7.077, 4.795, 8.693], [2.765, 2.759, 10.375], [12.779, 6.275, 5.782], [13.677, 11.894, 1.619], [5.566, 3.368, 2.145], [12.302, 4.205, 10.966], [3.277, 6.38, 9.72]]}}, "structure_relaxed_by_dft": {"cubic_cell_side_angstrom": 13.831, "positions_angstrom": {"Ge": [[7.048, 4.57, 0.436], [7.788, 2.028, 2.111], [11.512, 11.317, 3.445], [11.656, 5.599, 7.236], [1.488, 2.278, 1.317], [8.125, 4.209, 10.816], [3.837, 13.252, 9.229], [2.984, 9.923, 7.962], [5.772, 8.721, 10.886], [10.444, 13.131, 9.219], [4.16, 8.728, 4.909], [8.469, 6.759, 9.13], [11.315, 2.77, 9.409], [0.394, 9.727, 1.002], [12.103, 11.569, 6.415], [13.659, 6.797, 0.238], [3.123, 11.232, 2.679]], "Se": [[9.778, 12.794, 11.485], [6.65, 6.811, 0.414], [12.02, 2.073, 13.822], [3.788, 4.388, 8.94], [10.662, 5.402, 3.825], [9.645, 2.394, 11.041], [11.965, 1.421, 2.229], [2.099, 1.041, 9.559], [11.488, 13.244, 4.868], [6.972, 2.395, 5.615], [7.579, 0.05, 0.744], [7.095, 12.882, 7.978], [1.223, 5.18, 13.016], [6.436, 3.395, 12.247], [5.902, 10.362, 4.785], [10.856, 10.964, 8.335], [2.579, 4.385, 0.905], [3.426, 2.251, 6.242], [12.404, 0.668, 9.191], [0.463, 12.182, 7.06], [8.948, 0.401, 7.725], [3.273, 11.827, 11.097], [0.61, 7.73, 2.275], [2.14, 9.88, 4.361], [2.476, 13.341, 3.555], [2.48, 10.723, 0.47], [13.729, 2.794, 3.012], [3.43, 9.595, 10.379], [9.161, 6.28, 11.33], [2.724, 3.987, 4.835], [9.493, 7.247, 3.181], [5.028, 6.697, 11.875], [8.461, 1.242, 4.283], [10.162, 7.433, 7.607], [9.197, 3.674, 1.119], [10.669, 3.448, 7.233], [3.387, 0.964, 1.953], [12.029, 9.641, 5.028], [8.388, 9.68, 12.999], [4.683, 5.313, 5.313], [9.658, 12.878, 1.022], [4.049, 11.915, 7.266], [9.354, 11.007, 2.513], [13.556, 8.811, 12.765], [5.436, 10.641, 2.508], [4.836, 6.844, 3.582], [10.598, 8.007, 1.155], [11.422, 5.998, 0.305], [13.643, 5.439, 8.538], [7.159, 8.759, 8.965], [10.037, 10.433, 11.518], [5.061, 0.985, 5.199], [6.328, 10.544, 12.281], [5.871, 0.601, 9.397], [0.657, 10.19, 8.302], [0.353, 1.234, 13.341], [3.754, 7.861, 7.084], [7.364, 4.73, 8.628], [3.523, 2.632, 10.543], [12.581, 5.991, 5.102], [13.144, 11.719, 1.765], [5.783, 3.283, 2.022], [12.643, 4.463, 10.414], [3.17, 6.235, 10.19]]}}, "run_times": ["a learned potential's quench at 0.5 K/ps in LAMMPS, 4 melts to a run, 4 runs (400 atoms): 3,843 to 6,762 s each on 4 vCPUs (AMD EPYC, Intel Xeon).", "a learned potential's quench of 6 small cells in LAMMPS (81 atoms): 235 s on 4 vCPUs (AMD EPYC).", "r²SCAN-D3 relaxation, 6 runs (81 atoms): 232 to 844 s each on 16 vCPUs (AMD EPYC, Intel Xeon).", "r²SCAN-D3 single point, 6 runs (81 atoms): 10 to 32 s each on 16 vCPUs (AMD EPYC, Intel Xeon).", "HSE06 single point, 6 runs (81 atoms): 27 to 112 s each on 16 vCPUs (AMD EPYC, Intel Xeon)."]}